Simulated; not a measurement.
{"formula": "Sr4HfN4", "space_group": "P-1", "property": "orbital make-up of the electronic states", "method": {"name": "r²SCAN, with Löwdin's projections of the states", "program": "our DFT code", "known_error": "In our tests on 61 crystals, our DFT code and VASP agreed within 0.05 eV on a centre and 1 point on a share nine times in ten, but another choice of orbitals often changes a share by 10 to 60% of itself, and typically moves a centre by 0.1 eV, or by 0.3 for an early metal's d and 0.7 for a metal's p."}, "notes": ["Our DFT code projects the states on free atoms' orbitals, made orthogonal by Löwdin's method, and our own script averages over energy, so counts and shares are approximate.", "A shell's centre is the mean energy of the middle 80% of its filled states, over all its element's atoms, and its marks are the means around their 10% and 90% points. Its count includes its share of the bonds, so a formally empty shell has one too.", "What a shell has below the lowest energy that is counted, as in the 2s bands of N, O and F, is left out, so its count can be short.", "Energies are from the valence-band top, and states are counted down to −12 eV. A shell may have gaps between its marks, so its centre is a mean and needn't be a level. Weight in a distant band can pull a mark far out, and the centre too.", "The shares of the highest filled and the lowest empty state are means over any states that are degenerate with them. Those within 0.3 eV can differ, since a flatter band nearby can outweigh that state.", "The empty d shell of Sr is projected on for the shares, and not for the counts.", "The d shell of Sr is wide enough to take in part of the neighbours' states, so its weight in the filled states can be too high.", "These states are calculated without spin–orbit coupling, which would split Hf 5d.", "The remaining notes are on the crystal's structure and ground state.", "The gap in r²SCAN is typically 20 to 30% too narrow, by our tests."], "caution": "Some of these results are doubtful; see the notes after them.", "values": {"filled_shells": {"Hf 5d": {"electrons_per_atom": 2.6, "centre_eV": -2.07, "lower_mark_eV": -8.5, "upper_mark_eV": -1.2}, "N 2p": {"electrons_per_atom": 4.6, "centre_eV": -1.2, "lower_mark_eV": -2.2, "upper_mark_eV": -0.4}}, "shares_within_0.3_eV_of_the_valence_band_top_percent": {"N 2p": 84, "Sr 4d": 11, "Hf 5d": 1, "the rest": 5}, "shares_within_0.3_eV_of_the_conduction_band_bottom_percent": {"Sr 4d": 26, "N 2p": 6, "Hf 5d": 2, "the rest": 66}, "shares_of_the_highest_filled_state_percent": {"N 2p": 88, "Sr 4d": 7, "Hf 5d": 1, "the rest": 4}, "shares_of_the_lowest_empty_state_percent": {"Sr 4d": 23, "N 2p": 3, "Hf 5d": 1, "the rest": 73}}, "structure": {"cell": {"a": 6.469, "b": 6.451, "c": 9.62, "alpha": 79.55, "beta": 71.67, "gamma": 67.51}, "sites": [["Sr", "2i", 0.0176, 0.2711, 0.43], ["Sr", "2i", 0.0856, 0.7627, 0.1751], ["Sr", "2i", 0.2651, 0.2544, 0.0215], ["Sr", "2i", 0.4566, 0.23, 0.6092], ["Hf", "2i", 0.349, 0.7152, 0.7581], ["N", "2i", 0.1425, 0.5173, 0.8051], ["N", "2i", 0.2052, 0.969, 0.6146], ["N", "2i", 0.324, 0.4815, 0.3658], ["N", "2i", 0.3346, 0.8781, 0.9298]], "relaxed_in": "r²SCAN", "starting_structure": "a guess, made by putting other elements into a known structure and scaling its cell"}, "ground_state": {"method": "r²SCAN", "program": "our DFT code", "energy_above_hull_meV_per_atom": 0, "magnetic_order": "none"}, "notes_on_the_results": {"notes": ["The rest of the states lies in shells that aren't named, such as most elements' outer s, or in no orbital, as between the atoms. At the conduction-band bottom it is so large that the named shells are a poor description. Most metals' empty p shells aren't projected on, so their neighbours' counts and shares take in part of that weight."]}, "run_times": {"this_property": ["Our DFT code, r²SCAN single point with density of states, 2 runs (18 atoms, 75 k-points, 600-point k-mesh for the density of states): 79 s each on 16 vCPUs (AMD EPYC).", "Of these, the runs added for the analysis of the shells (methods run: r²SCAN) used 21 vCPU-minutes.", "Of these, the runs added for the analysis of the band edges (methods run: r²SCAN) used 21 vCPU-minutes.", "A calculation may also rest on runs that weren't added for it."]}}